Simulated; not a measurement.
{"material": "Cmc2₁ SrBi₂Ta₂O₉(100) on F-43m CuBr(100)", "family": "junctions of semiconductors and insulators", "design": {"substrate": "CuBr", "film": "SrBi2Ta2O9", "fit": 1}, "method": "One abrupt interface between two stoichiometric slabs in vacuum, at 0 K, with the film strained to the substrate. Indices are on the axes of each space group's standard setting. Each crystal was relaxed beforehand in r²SCAN+rVV10 in VASP. The learned potential PET-MAD ranked its faces and endings, and with D3 chose the arrangement, and but for magnetic metals and some other magnets set the film's thinning and inner displacements and each slab's far face, which DFT holds as they are. r²SCAN+rVV10 in our DFT code (PAW, 480 eV, dipole correction) relaxed up to 6 Å on each side of the interface, and the same atoms of each slab alone, for up to three pairs of endings. The values are those of the pair with the highest work of separation less the cost of its two cuts, which is the potential's less what the bare slabs gain in DFT. Band edges are those of the unstrained bulk crystals in HSE06, plus any spin–orbit shift from r²SCAN in VASP, lined up by the atoms' potentials in each slab's middle, and followed to the interface along any field there.", "check_against_measurements": {"summary": "The valence offsets were compared with published measurements on 103 pairs, whatever face was measured, and the conduction offsets on 40, many of them derived from measured gaps. They were 0.91 and 0.93 eV off (root mean square). Half of the valence offsets were within 0.38 eV, but 19 missed by over 1 eV, and the worst by 3.9 eV. Sorted afterwards, those with a face that is said to be made neutral by a partly filled plane, or with a warning of a field, did no better than predicting no change, and those with a gap of over 6 eV were about 1.2 eV off. The work and the dipole are unchecked. About a fifth of the library was added after this comparison: most of its magnets, ordered alloys and semimetals, every crystal of over 24 atoms, and those with Pr, Nd or a noble gas.", "properties": {"valence offset": {"bar": "missed, with a mean error in a change of 0.92 eV, against a bar of 0.35 and 1.76 for predicting no change", "least_change_taken_as_resolved": "0.95 eV"}, "conduction offset": {"bar": "missed, with a mean error in a change of 0.70 eV, against a bar of 0.35 and 1.42 for predicting no change", "least_change_taken_as_resolved": "0.95 eV"}}}, "known_limit": "Our DFT code often warns that a k-mesh, which is shifted off Γ, lacks the crystal's symmetry. For 107 bulk crystals with that warning, the HSE06 gaps were within 0.1 eV of VASP's. Its effect on the slabs is untested.", "warnings": ["Only those faces of SrBi₂Ta₂O₉ that have small cells were tried, so it may have one of lower energy.", "Nothing tests how far the two crystals would react in time, or whether this interface could be grown. Other faces, endings or oxygen contents can give very different values."], "caution": "Some of these results are doubtful; see the notes after them.", "substrate": {"formula": "CuBr", "space_group": "F-43m", "lattice_lengths_A": [5.624, 5.624, 5.624], "face": "(100)", "cells_in_the_ending": 2, "outer_planes_before_relaxing": "Br, Cu₂ at 1.4 Å, Br₂ at 2.8 Å", "on_the_relaxed_bare_face": "each element's outermost atom lies at a depth of 0.0 Å for Br and 1.8 Å for Cu", "hse06_gap_eV": 2.19, "r2scan_rvv10_gap_without_spin_orbit_coupling_eV": 0.88, "spin_orbit_coupling_included": true, "bare_ionisation_energy_eV": 6.38, "bare_electron_affinity_eV": 4.19}, "film": {"formula": "SrBi2Ta2O9", "space_group": "Cmc2_1", "lattice_lengths_A": [24.755, 5.533, 5.518], "face": "(100)", "cells_in_the_ending": 1, "outer_planes_before_relaxing": "O₂, Bi₂ at 1.3 Å, O₂ at 2.3 Å (the cut goes through a plane of O₄, and leaves it partly filled, with O₂)", "on_the_relaxed_bare_face": "each element's outermost atom lies at a depth of 0.0 Å for O, 1.1 Å for Bi, 4.2 Å for Ta and 6.2 Å for Sr", "note": "The lattice lengths are the unstrained crystal's, and the bare levels the strained film's.", "hse06_gap_eV": 3.74, "r2scan_rvv10_gap_without_spin_orbit_coupling_eV": 2.9, "spin_orbit_coupling_included": true, "bare_ionisation_energy_eV": 8.65, "bare_electron_affinity_eV": 4.92}, "fit": "1 cell of SrBi₂Ta₂O₉(100) on 2 of CuBr(100), with [010] along [001], in 31.6 Å² and 88 atoms; the film is strained by +1.9% and +1.6% in the plane and −1.1% along its normal", "values": {"valence_offset_eV": -2.6, "conduction_offset_eV": -1.06, "work_of_separation_J_per_m2": 0.8, "shortest_distance_across_A": 1.94, "interface_dipole_eV": -0.33, "alignment": "staggered (type II), with the lower conduction edge in SrBi₂Ta₂O₉ and the higher valence edge in CuBr"}, "standard_errors": {"valence_offset_eV": 0.2, "conduction_offset_eV": 0.2, "interface_dipole_eV": 0.2}, "definitions": {"valence_offset_eV": "The film's valence edge less the substrate's.", "conduction_offset_eV": "The film's conduction edge less the substrate's.", "work_of_separation_J_per_m2": "The energy to part the interface into two relaxed slabs, with the film still strained.", "shortest_distance_across_A": "The shortest distance between an atom of the substrate and one of the film.", "interface_dipole_eV": "How far joining raises the film's levels against the substrate's, from where a common vacuum level puts them.", "standard_errors": "Rough allowances for tied endings, a field in a slab, charge in r²SCAN's bands or a semimetal's gap on the k-mesh. They aren't statistical, and leave out the method's own error."}, "search": ["the learned potential PET-MAD, with D3's dispersion, relaxed 32 placings of 2 pairs of endings, and has a work of separation of 0.82 J/m² for this one", "CuBr(100) is made neutral by a partly filled outer plane, and ends, before relaxing and in 2 cells of its face, in Br, Cu₂ at 1.4 Å, Br₂ at 2.8 Å", "SrBi₂Ta₂O₉ ends, before relaxing and in one cell of its face, in O₂, Bi₂ at 1.3 Å, O₂ at 2.3 Å (the cut goes through a plane of O₄, and leaves it partly filled, with O₂)"], "other_endings": ["in the same DFT with CuBr ending in Cu, Br₂ at 1.4 Å, Cu₂ at 2.8 Å, which ranks 0.18 J/m² behind: valence offset −2.79 eV, conduction offset −1.24 eV, dipole +0.08 eV and work of separation 0.46 J/m², with a bare ionisation energy of 5.79 eV for CuBr and O–Cu nearest across (its joined cell's furthest atom, of Cu, moved 1.01 Å; less sure, for charge in r²SCAN's own bands and a rearranged bare slab)"], "bonding": "shortest distance across 1.94 Å (O–Cu, the film's atom first); contacts within 1.17 times their covalent radii and 0.7 Å of both atoms' shortest: O–Cu 6.3 per nm² at 1.94–1.97 Å, Bi–Br 3.2 per nm² at 2.82 Å", "structure": {"cell_A": [[3.976, 3.976, 0.0], [-3.976, 3.976, 0.0], [0.0, 0.0, 61.44]], "symbols": "Br Cu Cu Br Br Cu Cu Br Br Cu Cu Br Br Cu Cu Br Br Cu Cu Br Br Cu Cu Br Br Cu Cu Br Br Cu Cu Br O O Bi Bi O O Ta Ta O O O O Sr Sr O O O O O O Ta Ta O O Bi Bi O O O O Bi Bi O O Ta Ta O O O O Sr Sr O O O O Ta Ta O O O O Bi Bi O O", "substrate_atoms": 32, "positions_from_the_learned_potential_A": [[1.96, 3.98, 6.9], [1.99, 2.7, 8.81], [1.99, 5.26, 8.81], [-0.0, 1.99, 9.99], [-0.0, 5.97, 9.99], [3.97, 3.98, 11.39], [0.0, 3.98, 11.38], [1.99, 3.98, 12.81], [-1.99, 3.98, 12.81], [1.99, 1.99, 14.21], [-1.99, 1.99, 14.21], [0.0, 1.99, 15.62], [0.0, 5.96, 15.62], [-3.98, 3.98, 17.02], [0.0, 3.98, 17.02], [1.99, 3.98, 18.43], [-1.99, 3.98, 18.43], [-1.99, 5.96, 19.83], [-1.99, 1.99, 19.83], [-0.0, 1.99, 21.24], [-0.0, 5.96, 21.24], [-3.98, 3.98, 22.65], [0.0, 3.98, 22.65], [1.99, 3.96, 24.04], [-1.99, 3.99, 24.02], [1.93, 1.96, 25.5], [-1.95, 2.0, 25.42], [-0.03, 1.98, 26.91], [0.02, 6.0, 26.73], [3.59, 4.02, 28.35], [0.49, 4.04, 28.17], [-1.88, 4.07, 29.16], [-2.63, 4.84, 54.54], [-1.04, 2.45, 54.54], [-1.05, 4.16, 53.42], [-0.35, 0.88, 53.42], [0.67, 2.33, 52.15], [-2.5, 3.15, 52.15], [1.11, 2.66, 50.34], [1.15, 6.67, 50.34], [1.04, 4.71, 50.4], [-0.91, 6.73, 50.38], [-2.85, 4.72, 49.91], [-0.91, 2.68, 49.92], [3.12, 4.64, 48.3], [-0.83, 4.66, 48.3], [0.9, 6.56, 48.3], [1.2, 2.92, 48.3], [-0.92, 2.64, 46.6], [-2.82, 4.72, 46.61], [-0.91, 6.79, 46.25], [0.98, 4.71, 46.23], [1.14, 6.66, 46.24], [1.13, 2.67, 46.24], [-2.71, 3.04, 44.4], [0.79, 2.52, 44.4], [-0.43, 0.58, 43.42], [-0.7, 4.29, 43.4], [-0.67, 6.61, 42.22], [1.2, 4.5, 42.22], [-0.79, 2.52, 42.15], [-2.65, 4.62, 42.15], [1.29, 6.28, 40.97], [1.55, 2.57, 40.95], [2.78, 4.51, 39.97], [-0.72, 5.02, 39.97], [3.12, 4.66, 38.13], [-0.85, 4.67, 38.13], [-1.01, 2.72, 38.14], [-2.89, 4.8, 38.12], [-0.83, 6.71, 37.76], [1.07, 4.62, 37.77], [1.14, 2.65, 36.07], [1.16, 6.65, 36.07], [-1.09, 4.57, 36.07], [-0.79, 0.93, 36.07], [1.08, 4.67, 34.4], [-0.86, 6.7, 34.45], [-0.85, 4.69, 34.02], [3.11, 4.66, 34.05], [-2.89, 4.74, 33.99], [-0.94, 2.72, 33.96], [-0.63, 5.14, 32.19], [2.71, 4.31, 32.22], [1.71, 2.8, 31.02], [1.1, 6.21, 31.11], [1.36, 4.56, 29.82], [-0.54, 6.8, 29.9]], "relaxed_positions_A": [[1.96, 3.98, 6.9], [1.99, 2.7, 8.81], [1.99, 5.26, 8.81], [-0.0, 1.99, 9.99], [-0.0, 5.97, 9.99], [3.97, 3.98, 11.39], [0.0, 3.98, 11.38], [1.99, 3.98, 12.81], [-1.99, 3.98, 12.81], [1.99, 1.99, 14.21], [-1.99, 1.99, 14.21], [0.0, 1.99, 15.62], [0.0, 5.96, 15.62], [-3.98, 3.98, 17.02], [0.0, 3.98, 17.02], [1.99, 3.98, 18.43], [-1.99, 3.98, 18.43], [-1.99, 5.96, 19.83], [-1.99, 1.99, 19.83], [0.0, 1.99, 21.24], [0.0, 5.96, 21.24], [-3.98, 3.98, 22.65], [0.0, 3.98, 22.65], [1.99, 3.96, 24.06], [-1.98, 3.98, 24.03], [1.96, 1.96, 25.48], [-1.93, 2.0, 25.42], [-0.0, 1.98, 26.93], [0.03, 5.99, 26.74], [3.57, 4.03, 28.32], [0.56, 4.01, 28.18], [-1.85, 4.05, 29.19], [-2.65, 4.84, 54.57], [-1.07, 2.45, 54.56], [-1.08, 4.15, 53.45], [-0.38, 0.87, 53.45], [0.64, 2.32, 52.17], [-2.53, 3.14, 52.17], [1.09, 2.66, 50.37], [1.12, 6.66, 50.37], [1.01, 4.7, 50.42], [-0.93, 6.73, 50.41], [-2.88, 4.71, 49.94], [-0.94, 2.67, 49.94], [3.1, 4.63, 48.33], [-0.86, 4.65, 48.33], [0.87, 6.55, 48.33], [1.18, 2.91, 48.33], [-0.94, 2.63, 46.62], [-2.84, 4.71, 46.63], [-0.93, 6.79, 46.27], [0.95, 4.7, 46.25], [1.11, 6.65, 46.26], [1.11, 2.66, 46.26], [-2.74, 3.03, 44.42], [0.77, 2.52, 44.42], [-0.46, 0.57, 43.45], [-0.73, 4.29, 43.42], [-0.69, 6.6, 42.25], [1.17, 4.49, 42.25], [-0.82, 2.51, 42.17], [-2.68, 4.61, 42.17], [1.26, 6.27, 40.99], [1.53, 2.56, 40.98], [2.75, 4.5, 40.0], [-0.75, 5.02, 39.99], [3.1, 4.65, 38.15], [-0.87, 4.66, 38.16], [-1.04, 2.71, 38.16], [-2.92, 4.8, 38.15], [-0.86, 6.7, 37.78], [1.05, 4.62, 37.79], [1.11, 2.65, 36.09], [1.13, 6.64, 36.09], [-1.12, 4.56, 36.09], [-0.81, 0.92, 36.09], [1.05, 4.66, 34.42], [-0.88, 6.7, 34.48], [-0.87, 4.68, 34.03], [3.09, 4.65, 34.06], [-2.91, 4.75, 34.02], [-0.97, 2.71, 33.98], [-0.67, 5.13, 32.21], [2.7, 4.3, 32.24], [1.67, 2.83, 30.99], [1.07, 6.26, 31.1], [1.35, 4.61, 29.84], [-0.57, 6.84, 29.9]], "largest_force_eV_per_A": 0.069}, "notes_on_the_results": {"warnings": ["CuBr's bare levels, and so the dipole, are those of its partly filled plane, and may be far from a real surface's. So may the line-up, where the crystals hardly bond.", "SrBi₂Ta₂O₉'s bare levels, and so the dipole, are those of its partly filled plane, and may be far from a real surface's. So may the line-up, where the crystals hardly bond.", "In r²SCAN's narrower gaps the two crystals' bands overlap, so charge that passes between them may make the offsets too small."]}, "run_times": ["structure search with the learned potential PET-MAD and D3 (88 atoms): 249 s on 16 vCPUs (AMD EPYC).", "r²SCAN+rVV10 potentials and edges of a bulk crystal in our DFT code, 2 runs (2 to 28 atoms): 6 to 16 s each on 16 vCPUs (AMD EPYC).", "HSE06 band edges of a bulk crystal in our DFT code (2 atoms): 6 s on 16 vCPUs (AMD EPYC).", "HSE06 band edges of a bulk crystal in our DFT code (28 atoms): 33 s on 60 vCPUs (AMD EPYC).", "r²SCAN+rVV10 relaxation of a slab in our DFT code, 5 runs (32 to 88 atoms): 66 to 904 s each on 16 vCPUs (Intel Xeon).", "r²SCAN+rVV10 single point of a slab in our DFT code, 5 runs (32 to 88 atoms): 25 to 138 s each on 16 vCPUs (AMD EPYC, Intel Xeon)."]}